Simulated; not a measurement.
{"material": "Fm-3m CoSi₂(111) on I4/m Ga₂Te₅(101)", "family": "metals on semiconductors and insulators", "design": {"substrate": "Ga2Te5", "film": "CoSi2", "fit": 1}, "method": "One abrupt interface between two stoichiometric slabs in vacuum, at 0 K, with the film strained to the substrate. Indices are on the axes of each space group's standard setting. Each crystal was relaxed beforehand in r²SCAN+rVV10 in VASP. The learned potential PET-MAD ranked its faces and endings, and with D3 chose the arrangement, and but for magnetic metals and some other magnets set the film's thinning and inner displacements and each slab's far face, which DFT holds as they are. r²SCAN+rVV10 in our DFT code (PAW, 480 eV, dipole correction) relaxed up to 6 Å on each side of the interface, and the same atoms of each slab alone, for up to three pairs of endings. The values are those of the pair with the highest work of separation less the cost of its two cuts, which is the potential's less what the bare slabs gain in DFT. Band edges are those of the unstrained bulk crystals in HSE06, plus any spin–orbit shift from r²SCAN in VASP, lined up by the atoms' potentials in each slab's middle, and followed to the interface along any field there.", "check_against_measurements": {"summary": "The barriers were compared with published measurements on 249 pairs, whatever face was measured and with a pair's two barriers related by its measured gap, and were 0.45 eV off for electrons and 0.53 for holes (root mean square), with the largest misses on wide gaps. Their differences between two substrates under one metal beat predicting none, though for electrons only narrowly without the gaps of over 5 eV, but those between two metals on one substrate didn't: they were 0.44 eV off against 0.38, though 70% of those measured at 0.2 eV or more had the right sign. The works were compared with those of 62 pairs, mostly from liquid drops on ceramics or glass and then raised by 28% (the median by which the solid metals' calculated surface energies exceed their liquids' measured surface tensions), and were 0.76 J/m² too high on average, most of all on nitrides, SiC and diamond, and their differences were worse than predicting none (1.04 against 0.54 J/m²). The dipole is unchecked. Where two metals' barriers were calculated to differ by 0.65 eV or more, the measured difference was typically a third of that, so a ranking of metals is the calculation's, and may not hold in real contacts. The 25 electron barriers that were calculated at 0.6 eV or less, with 1.5 eV or more for holes, were 0.5 eV too low on average. About a fifth of the library was added after this comparison: most of its magnets, ordered alloys and semimetals, every crystal of over 24 atoms, and those with Pr, Nd or a noble gas. Eleven electron barriers with those metals, seven of them Cr's, were then 0.77 eV off, or 0.43 without Cr on BN, which was 2.2 eV too low. Three more were stopped unfinished.", "properties": {"electron barrier": {"bar": "missed, with an error in a change of substrate of 0.63 eV, against a bar of 0.40 and 1.31 for predicting no change", "least_change_taken_as_resolved": "0.65 eV"}, "hole barrier": {"bar": "missed, with an error in a change of substrate of 0.80 eV, against a bar of 0.40 and 1.71 for predicting no change", "least_change_taken_as_resolved": "0.8 eV"}}, "failed": {"a barrier's change between two metals on one substrate": "an error of 0.44 eV, against a bar of 0.40 and 0.38 for predicting no change", "work of separation": "an error in a change of 1.04 J/m², against a bar of 0.45 and 0.54 for predicting no change"}}, "known_limit": "Against measurements of liquid metals on crystals with a gap, this method's works of separation did worse than predicting no change. They are those of ideal, clean faces, and can be many times the measured ones, above all on diamond, SiC and nitrides.", "warnings": ["Nothing tests how far the two crystals would react in time, or whether this interface could be grown. Other faces, endings or oxygen contents can give very different values."], "caution": "Some of these results are doubtful; see the notes after them.", "substrate": {"formula": "Ga2Te5", "space_group": "I4/m", "lattice_lengths_A": [8.016, 8.016, 6.861], "face": "(101)", "cells_in_the_ending": 1, "outer_planes_before_relaxing": "Te, Ga at 0.4 Å, Te at 0.8 Å, Te at 1.7 Å", "on_the_relaxed_bare_face": "each element's outermost atom lies at a depth of 0.0 Å for Te and 1.5 Å for Ga", "hse06_gap_eV": 1.5, "r2scan_rvv10_gap_without_spin_orbit_coupling_eV": 1.18, "spin_orbit_coupling_included": true, "bare_ionisation_energy_eV": 5.47, "bare_electron_affinity_eV": 3.98}, "film": {"formula": "CoSi2", "space_group": "Fm-3m", "lattice_lengths_A": [5.308, 5.308, 5.308], "face": "(111)", "cells_in_the_ending": 1, "outer_planes_before_relaxing": "Si, Co at 0.8 Å, Si at 1.5 Å", "on_the_relaxed_bare_face": "each element's outermost atom lies at a depth of 0.0 Å for Si and 0.7 Å for Co", "note": "The lattice lengths are the unstrained crystal's, and the bare levels the strained film's.", "bare_work_function_eV": 5.23}, "fit": "7 cells of CoSi₂(111) on 2 of Ga₂Te₅(101), with [1-21] along [1-1-1], in 84.6 Å² and 154 atoms; the film is strained by +2.1% and −3.0% in the plane and +0.7% along its normal", "values": {"electron_barrier_eV": 0.5, "hole_barrier_eV": 0.99, "work_of_separation_J_per_m2": 1.08, "shortest_distance_across_A": 2.37, "interface_dipole_eV": 0.75}, "standard_errors": {}, "definitions": {"electron_barrier_eV": "The substrate's conduction edge less the Fermi level.", "hole_barrier_eV": "The Fermi level less the substrate's valence edge.", "work_of_separation_J_per_m2": "The energy to part the interface into two relaxed slabs, with the film still strained.", "shortest_distance_across_A": "The shortest distance between an atom of the substrate and one of the film.", "interface_dipole_eV": "How far joining raises the film's levels against the substrate's, from where a common vacuum level puts them."}, "search": ["the learned potential PET-MAD, with D3's dispersion, relaxed 32 placings, and has a work of separation of 1.01 J/m² for this one", "Ga₂Te₅ ends, before relaxing and in one cell of its face, in Te, Ga at 0.4 Å, Te at 0.8 Å, Te at 1.7 Å", "CoSi₂ ends, before relaxing and in one cell of its face, in Si, Co at 0.8 Å, Si at 1.5 Å"], "other_endings": [], "bonding": "shortest distance across 2.37 Å (Co–Ga, the film's atom first); contacts within 1.17 times their covalent radii and 0.7 Å of both atoms' shortest: Co–Ga 2.4 per nm² at 2.37–2.44 Å, Si–Te 3.5 per nm² at 2.57–2.79 Å, Co–Te 2.4 per nm² at 2.63 Å, Si–Ga 1.2 per nm² at 2.70 Å", "structure": {"cell_A": [[6.626, 0.0, 0.0], [-3.073, 12.766, 0.0], [0.0, 0.0, 50.4]], "symbols": "Te Ga Te Te Te Ga Te Te Ga Te Te Te Ga Te Te Ga Te Te Te Ga Te Te Ga Te Te Te Ga Te Te Ga Te Te Te Ga Te Te Ga Te Te Te Ga Te Te Ga Te Te Te Ga Te Te Ga Te Te Te Ga Te Te Ga Te Te Te Ga Te Te Ga Te Te Te Ga Te Si Co Si Si Co Si Si Co Si Si Co Si Si Co Si Si Co Si Si Co Si Si Co Si Si Co Si Si Co Si Si Co Si Si Co Si Si Co Si Si Co Si Si Co Si Si Co Si Si Co Si Si Co Si Si Co Si Si Co Si Si Co Si Si Co Si Si Co Si Si Co Si Si Co Si Si Co Si Si Co Si Si Co Si", "substrate_atoms": 70, "positions_from_the_learned_potential_A": [[3.45, 4.49, 6.8], [2.31, 2.76, 8.24], [-0.08, 1.8, 7.8], [-0.99, 4.57, 8.6], [3.33, 0.95, 9.83], [0.71, 0.62, 10.06], [1.69, 4.56, 10.47], [-0.24, 1.68, 12.3], [0.72, 5.58, 12.72], [4.73, 5.31, 13.05], [2.26, 1.71, 14.02], [1.55, 4.5, 14.98], [5.57, 4.23, 15.32], [4.75, 1.75, 15.74], [4.61, 5.36, 17.51], [3.79, 2.88, 17.93], [1.18, 2.61, 18.27], [0.48, 5.4, 19.23], [4.63, 1.8, 20.2], [2.02, 1.53, 20.53], [2.98, 5.43, 20.95], [1.05, 2.67, 22.72], [0.24, 0.18, 23.14], [-0.6, 6.29, 23.48], [3.55, 2.7, 24.44], [2.85, 5.49, 25.41], [0.24, 5.22, 25.75], [-0.57, 2.73, 26.16], [-0.89, 6.41, 27.85], [4.98, 3.91, 28.27], [2.46, 3.53, 28.88], [-3.05, 12.76, 29.49], [-0.57, 2.81, 30.43], [3.44, 2.77, 31.27], [-0.16, 12.7, 31.11], [-1.4, 10.87, 6.8], [4.09, 9.14, 8.24], [1.7, 8.18, 7.8], [0.78, 10.95, 8.6], [-1.52, 7.33, 9.83], [2.49, 7.0, 10.06], [3.46, 10.94, 10.47], [1.53, 8.06, 12.3], [2.5, 11.96, 12.72], [-0.12, 11.69, 13.05], [4.03, 8.1, 14.02], [3.33, 10.89, 14.98], [0.72, 10.61, 15.32], [-0.1, 8.13, 15.74], [-0.24, 11.75, 17.51], [-1.06, 9.26, 17.93], [2.96, 8.99, 18.27], [2.26, 11.78, 19.23], [-0.22, 8.19, 20.2], [3.79, 7.91, 20.53], [-1.87, 11.81, 20.95], [2.83, 9.05, 22.72], [2.02, 6.57, 23.14], [1.18, 12.68, 23.48], [-1.3, 9.08, 24.44], [-2.0, 11.87, 25.41], [2.02, 11.6, 25.75], [1.2, 9.12, 26.16], [4.16, 0.01, 27.91], [0.28, 10.21, 28.46], [4.16, 10.02, 28.67], [1.45, 6.28, 29.59], [0.73, 8.94, 30.94], [3.73, 9.65, 31.26], [4.06, 6.85, 31.18], [4.65, 4.87, 43.6], [0.2, 4.88, 42.97], [5.66, 3.06, 42.17], [0.22, 4.88, 40.66], [5.67, 3.06, 39.87], [4.56, 4.9, 39.09], [5.65, 3.07, 37.59], [4.53, 4.9, 36.79], [0.09, 4.92, 36.09], [4.51, 4.9, 34.52], [0.09, 4.92, 33.84], [5.59, 3.12, 33.13], [4.59, 1.22, 43.6], [0.14, 1.23, 42.97], [2.52, 12.18, 42.17], [0.15, 1.23, 40.66], [2.53, 12.18, 39.87], [4.49, 1.25, 39.09], [2.51, 12.19, 37.58], [4.45, 1.26, 36.78], [0.02, 1.27, 36.08], [4.44, 1.28, 34.51], [-0.0, 1.28, 33.84], [2.47, 12.27, 33.08], [1.31, 3.04, 43.6], [3.48, 3.05, 42.97], [2.32, 1.24, 42.17], [3.5, 3.05, 40.66], [2.32, 1.24, 39.87], [1.21, 3.08, 39.09], [2.29, 1.23, 37.59], [1.2, 3.08, 36.83], [3.36, 3.1, 36.0], [1.18, 3.1, 34.57], [3.34, 3.11, 33.59], [2.1, 1.3, 33.16], [1.44, 10.34, 43.6], [3.62, 10.35, 42.97], [2.45, 8.53, 42.17], [3.63, 10.35, 40.66], [2.46, 8.54, 39.87], [1.35, 10.37, 39.09], [2.46, 8.56, 37.58], [1.35, 10.39, 36.75], [3.51, 10.38, 35.98], [1.36, 10.42, 34.48], [3.55, 10.37, 33.52], [2.35, 8.55, 33.21], [-1.83, 12.16, 43.6], [0.34, 12.17, 42.97], [-0.82, 10.36, 42.17], [0.36, 12.17, 40.66], [-0.82, 10.36, 39.87], [-1.93, 12.2, 39.09], [-0.81, 10.36, 37.59], [-1.94, 12.17, 36.78], [0.22, 12.22, 35.99], [-1.96, 12.19, 34.52], [0.25, 12.22, 33.63], [-0.9, 10.41, 33.11], [1.38, 6.69, 43.6], [3.55, 6.7, 42.97], [2.38, 4.89, 42.17], [3.57, 6.7, 40.66], [2.39, 4.89, 39.87], [1.28, 6.72, 39.09], [2.37, 4.9, 37.59], [1.27, 6.76, 36.81], [3.44, 6.74, 36.02], [1.27, 6.73, 34.56], [3.42, 6.73, 33.68], [2.2, 4.92, 33.14], [-1.9, 8.51, 43.6], [0.27, 8.52, 42.97], [-0.89, 6.71, 42.17], [0.29, 8.52, 40.66], [-0.89, 6.71, 39.87], [-2.0, 8.55, 39.09], [-0.91, 6.72, 37.58], [-2.0, 8.57, 36.76], [0.17, 8.58, 36.0], [-1.99, 8.55, 34.51], [0.18, 8.57, 33.66], [-0.94, 6.7, 33.17]], "relaxed_positions_A": [[3.45, 4.49, 6.8], [2.31, 2.76, 8.24], [-0.08, 1.8, 7.8], [-0.99, 4.57, 8.6], [3.33, 0.95, 9.83], [0.71, 0.62, 10.06], [1.69, 4.56, 10.47], [-0.24, 1.68, 12.3], [0.72, 5.58, 12.72], [4.73, 5.31, 13.05], [2.26, 1.71, 14.02], [1.55, 4.5, 14.98], [5.57, 4.23, 15.32], [4.75, 1.75, 15.74], [4.61, 5.36, 17.51], [3.79, 2.88, 17.93], [1.18, 2.61, 18.27], [0.48, 5.4, 19.23], [4.63, 1.8, 20.2], [2.02, 1.53, 20.53], [2.98, 5.43, 20.95], [1.05, 2.67, 22.72], [0.24, 0.18, 23.14], [-0.6, 6.29, 23.48], [3.55, 2.7, 24.44], [2.85, 5.49, 25.41], [0.24, 5.22, 25.75], [-0.57, 2.73, 26.16], [-0.83, 6.39, 27.88], [5.07, 3.88, 28.36], [2.54, 3.57, 28.97], [-3.05, 12.75, 29.54], [-0.48, 2.8, 30.53], [3.44, 2.76, 31.38], [-0.2, 12.71, 31.16], [-1.4, 10.87, 6.8], [4.09, 9.14, 8.24], [1.7, 8.18, 7.8], [0.78, 10.95, 8.6], [-1.52, 7.33, 9.83], [2.49, 7.0, 10.06], [3.46, 10.94, 10.47], [1.53, 8.06, 12.3], [2.5, 11.96, 12.72], [-0.12, 11.69, 13.05], [4.03, 8.1, 14.02], [3.33, 10.89, 14.98], [0.72, 10.61, 15.32], [-0.1, 8.13, 15.74], [-0.24, 11.75, 17.51], [-1.06, 9.26, 17.93], [2.96, 8.99, 18.27], [2.26, 11.78, 19.23], [-0.22, 8.19, 20.2], [3.79, 7.91, 20.53], [-1.87, 11.81, 20.95], [2.83, 9.05, 22.72], [2.02, 6.57, 23.14], [1.18, 12.68, 23.48], [-1.3, 9.08, 24.44], [-2.0, 11.87, 25.41], [2.02, 11.6, 25.75], [1.2, 9.12, 26.16], [4.17, 0.04, 27.9], [0.21, 10.31, 28.32], [4.2, 10.0, 28.68], [1.54, 6.44, 29.57], [0.9, 9.17, 30.55], [3.65, 9.59, 31.32], [4.09, 6.81, 31.28], [4.63, 4.81, 43.74], [0.18, 4.82, 43.1], [5.64, 3.0, 42.31], [0.19, 4.82, 40.8], [5.65, 3.0, 40.01], [4.53, 4.84, 39.22], [5.6, 3.0, 37.7], [4.49, 4.84, 36.93], [0.05, 4.86, 36.21], [4.49, 4.84, 34.65], [0.06, 4.85, 33.93], [5.55, 3.07, 33.23], [4.56, 1.16, 43.74], [0.11, 1.17, 43.1], [2.5, 12.12, 42.31], [0.13, 1.17, 40.8], [2.51, 12.12, 40.01], [4.46, 1.19, 39.22], [2.49, 12.15, 37.71], [4.41, 1.2, 36.91], [-0.03, 1.21, 36.18], [4.39, 1.22, 34.62], [-0.05, 1.22, 33.91], [2.42, 12.2, 33.19], [1.28, 2.98, 43.74], [3.46, 2.99, 43.1], [2.29, 1.18, 42.31], [3.47, 2.99, 40.8], [2.3, 1.18, 40.01], [1.18, 3.02, 39.22], [2.26, 1.17, 37.71], [1.16, 3.01, 36.95], [3.33, 3.04, 36.12], [1.14, 3.04, 34.69], [3.31, 3.06, 33.73], [2.06, 1.26, 33.24], [1.42, 10.28, 43.74], [3.6, 10.29, 43.1], [2.43, 8.47, 42.31], [3.61, 10.29, 40.8], [2.44, 8.48, 40.01], [1.32, 10.31, 39.22], [2.39, 8.51, 37.71], [1.32, 10.36, 36.89], [3.48, 10.34, 36.1], [1.31, 10.37, 34.61], [3.51, 10.31, 33.64], [2.25, 8.48, 33.35], [-1.86, 12.1, 43.74], [0.32, 12.11, 43.1], [-0.85, 10.3, 42.31], [0.33, 12.11, 40.8], [-0.84, 10.3, 40.01], [-1.96, 12.14, 39.22], [-0.86, 10.32, 37.71], [-1.98, 12.13, 36.89], [0.18, 12.17, 36.09], [-2.0, 12.12, 34.62], [0.19, 12.16, 33.7], [-0.92, 10.28, 33.24], [1.35, 6.63, 43.74], [3.53, 6.64, 43.1], [2.36, 4.83, 42.31], [3.54, 6.64, 40.8], [2.37, 4.83, 40.01], [1.25, 6.66, 39.22], [2.33, 4.83, 37.71], [1.23, 6.68, 36.96], [3.4, 6.68, 36.16], [1.25, 6.65, 34.71], [3.39, 6.67, 33.81], [2.15, 4.88, 33.24], [-1.93, 8.45, 43.74], [0.25, 8.46, 43.1], [-0.92, 6.65, 42.31], [0.26, 8.46, 40.8], [-0.91, 6.65, 40.01], [-2.03, 8.49, 39.22], [-0.96, 6.67, 37.71], [-2.07, 8.52, 36.93], [0.13, 8.52, 36.22], [-2.04, 8.48, 34.67], [0.15, 8.51, 33.96], [-0.94, 6.69, 33.29]], "largest_force_eV_per_A": 0.04}, "notes_on_the_results": {"warnings": ["The joined cell has rearranged, moving an atom of Ga in Ga₂Te₅ by 1.6 Å, and another search could end elsewhere."]}, "run_times": ["structure search with the learned potential PET-MAD and D3 (154 atoms): 230 s on 16 vCPUs (AMD EPYC).", "r²SCAN+rVV10 potentials and edges of a bulk crystal in our DFT code (7 atoms): 7 s on 16 vCPUs (Intel Xeon).", "HSE06 band edges of a bulk crystal in our DFT code (7 atoms): 8 s on 16 vCPUs (AMD EPYC).", "r²SCAN+rVV10 relaxation of a slab in our DFT code, 3 runs (70 to 154 atoms): 83 to 3,287 s each on 16 vCPUs (AMD EPYC, Intel Xeon).", "r²SCAN+rVV10 single point of a slab in our DFT code (154 atoms): 492 s on 60 vCPUs (Intel Xeon).", "r²SCAN+rVV10 single point of a slab in our DFT code, 2 runs (70 to 84 atoms): 114 to 126 s each on 16 vCPUs (AMD EPYC, Intel Xeon)."]}